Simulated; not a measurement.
{"series": "Adsorption of Mo(CO)6 on hydroxylated (0001) faces of semiconductors", "what_changes": "the compound", "about": "These values are gathered from the members' own records, and the series may have further members that aren't given here. A pair of members is compared in the methods that have both. The methods disagree on it if two put it in opposite orders, each by more than any stated margin, and it's otherwise too close to tell if one is within that margin. Signs are counted likewise. A percentage is null where the mean size is within the margin. Agreement between methods doesn't show that they're right.", "quantities": [{"quantity": "adsorption energy, in eV", "methods_and_checks": ["Plane-wave PAW DFT, with one adsorbate in a periodic slab's cell. A learned potential proposed the poses, r²SCAN+rVV10 relaxed the best, and the other functionals took its lowest structure, which they relaxed again on metals and left as it was elsewhere, so another form may be lower in them. Each value is for the lowest structure found in which the adsorbate stays whole, counted from the clean slab and the free adsorbate, and is negative for binding. A member that reacted in every start, or in effect in its lowest structure, is missing. Reactions weren't searched for and no barrier was calculated, so a member with no remark on a lower product may be only metastable too. Members can also differ in their cell, as each one's coverage shows, and unlike surfaces in their slab's thickness and in how fully they're ended."], "members": [{"member": "4H-SiC(0001), with one OH on each top Si atom", "note": "1.0 per nm²; no bond to the surface; its class is unchecked against measurements", "r²SCAN+rVV10": -0.42, "rev-vdW-DF2": -0.32, "RPBE-D3": -0.38, "HSE06-D3": -0.45, "ωB97M-V": -0.45}, {"member": "GaN(0001), with OH on three in four of the top Ga atoms and H₂O on the rest", "note": "1.0 per nm²; no bond to the surface; counted from a metastable form of the clean slab; its class is unchecked against measurements", "r²SCAN+rVV10": -0.44, "rev-vdW-DF2": -0.31, "RPBE-D3": -0.36, "HSE06-D3": -0.45, "ωB97M-V": -0.44}, {"member": "hydroxylated wurtzite ZnO(0001), with 5.6 bridging OH per nm²", "note": "0.9 per nm²; C bonded to the surface's O at 1.28 Å, with 5 Zn–O and 1 O–H bonds of the slab opened; its class is unchecked against measurements", "r²SCAN+rVV10": -1.51, "rev-vdW-DF2": -1.15, "RPBE-D3": -1.12, "HSE06-D3": -1.62, "ωB97M-V": -1.16}], "agreement": {"margin": 0.05, "all methods": {"on_each_member's_sign": {"agree": 3, "disagree": 0}, "on_each_pair's_order": {"agree": 2, "disagree": 0, "too_close_to_tell": 1}}, "rev-vdW-DF2 against r²SCAN+rVV10": {"on_each_member's_sign": {"agree": 3, "disagree": 0}, "on_each_pair's_order": {"agree": 2, "disagree": 0, "too_close_to_tell": 1}, "mean_difference": 0.197, "mean_absolute_difference_as_percent_of_the_mean_size": 24.9, "mean_absolute_difference_in_changes_between_members_as_percent_of_their_mean_size": 23.9}, "RPBE-D3 against r²SCAN+rVV10": {"on_each_member's_sign": {"agree": 3, "disagree": 0}, "on_each_pair's_order": {"agree": 2, "disagree": 0, "too_close_to_tell": 1}, "mean_difference": 0.17, "mean_absolute_difference_as_percent_of_the_mean_size": 21.5, "mean_absolute_difference_in_changes_between_members_as_percent_of_their_mean_size": 32.1}, "HSE06-D3 against r²SCAN+rVV10": {"on_each_member's_sign": {"agree": 3, "disagree": 0}, "on_each_pair's_order": {"agree": 2, "disagree": 0, "too_close_to_tell": 1}, "mean_difference": -0.05, "mean_absolute_difference_as_percent_of_the_mean_size": 6.3, "mean_absolute_difference_in_changes_between_members_as_percent_of_their_mean_size": 9.2}, "ωB97M-V against r²SCAN+rVV10": {"on_each_member's_sign": {"agree": 3, "disagree": 0}, "on_each_pair's_order": {"agree": 2, "disagree": 0, "too_close_to_tell": 1}, "mean_difference": 0.107, "mean_absolute_difference_as_percent_of_the_mean_size": 16.0, "mean_absolute_difference_in_changes_between_members_as_percent_of_their_mean_size": 34.9}}}]}